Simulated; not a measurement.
{"subject": "Diffusion of Ti along the (10-11)[1-210] symmetric tilt boundary of Ru (hcp)", "series": ["Solutes and the host's own atoms diffusing along the (10-11)[1-210] symmetric tilt boundary of Ru (hcp), in which the moving element changes", "Diffusion of Ti along grain boundaries of Ru (hcp), in which the boundary changes", "Diffusion of Ti along the (10-11)[1-210] symmetric tilt boundary of metals, in which the host changes"], "method": "Plane-wave PAW r²SCAN, at a cutoff of 450 eV, with no spin–orbit coupling, zero-point energy, tunnelling or entropy. The periodic cell has 140 sites and one defect, 8.3 Å from its images. Its size is fixed, as are the atoms at its second boundary, 14.4 Å away. The perfect crystal's cell has 96 sites, and meshes that are about as dense. A learned potential proposed the defect's forms and the hops between them, some of several atoms at once, within about 4.5 Å of the boundary. An optimiser of ours then relaxed on r²SCAN's forces the forms that might be lowest, and the forms and saddles of the lowest routes, aiming at 0.03 eV/Å, on 6 k-points and with a Gaussian smearing of 0.25 eV. Those runs had no spin. It passed by those of the host's hops that the potential, corrected by the case's DFT results, put about 0.3 eV or more under their route's top. Each relaxed hop was traced from end to end, in steps that move no atom by more than about 1 Å, so a short one may have no points but its ends and its top. No frequencies were calculated. Each energy is a single point on 29 k-points, with a search for lower electronic states, extrapolated from a smearing of 0.15 eV. There the program solves a few k-points and interpolates to the rest, and the search's trials take a coarser mesh. The other methods are such single points on r²SCAN's deciding structures, on 29 k-points, scaled to their own volume of Ru: PBEsol (360 eV, lengths × 0.9954) and RPBE (360 eV, lengths × 1.0116). Lengths, charges and moments are r²SCAN's. A route is a chain of hops that carries Ti on without end, at least partly along the named direction, and its migration barrier is its highest point over that defect's lowest form. A guest and its vacancy or extra atom travel together, within about half the cell's width, so routes on which they part are left out. Each activation energy counts from the lowest state in its own cell, so where the boundary binds the mover it can have a higher one than the crystal and still carry more. An activation energy adds the cost of forming that defect from the lowest state of Ti in the same cell, with the host's atoms taken from or given to the perfect crystal.", "known_errors": "In random cases without a gap, a second search, twice as hard and on another potential, changed the easiest direction's value by 0.03 eV on average (2% of the mean value), and by over 0.1 eV in 4 of 32, and the other direction's by 0.02 eV on average (1% of the mean value), and by over 0.1 eV in 3 of 32. In tests, mostly of metals' grain boundaries, a new search in a cell of about twice the area changed the easiest direction's value by 0.15 eV on average (8% of the mean value), and by over 0.1 eV in 7 of 12, and the other direction's by 0.13 eV on average (6% of the mean value), and by over 0.1 eV in 3 of 11. One ordered boundary or interface at 0 K isn't a real one, which is more disordered and has many routes.", "lab_check": "This sort missed its lab check, of activation energies in metals. Differences between guests in one metal were off by 0.41 eV, or 148% of their measured size. Differences between metals' self-diffusion were off by 0.50 eV, or 54% of their measured size. Most guests' measurements are of the triple product, which includes segregation, and were compared with the route's top over the guest in the perfect crystal. The median of three of our higher-energy boundaries stood for a polycrystal. Each was taken in its easiest direction, though a real polycrystal needs the harder ones too.", "clean_boundary": {"method": "r²SCAN", "crystal": "hcp", "disorientation_deg": 57.59, "energy_J_m2": 0.591, "excess_volume_A": 0.06, "work_of_separation_J_m2": 5.73, "roomiest_hole_radius_A": 1.89, "roomiest_hole_radius_in_the_bulk_A": 1.89, "repeat_in_coincidence_cells": 1, "found_by": "A search of 1,969 trials on interatomic potentials, ranked by the learned PET-MAD, varied the grains' slide, the boundary's number of atoms and its repeat, at the crystal's composition. r²SCAN relaxed the lowest candidates, and this is the lowest of those that ended soundly, or the simplest that ties with it."}, "in_the_perfect_crystal": [{"defect": "Ti on a site", "searched": {"PET-MAD": {"starts": 5, "forms": 1}, "r²SCAN": {"forms": 1}}, "forms": [{"form": "A", "Ti": {"neighbours_A": {"Ru": [2.66, 2.66, 2.66, 2.66, 2.66, 2.66, 2.72, 2.73, 2.73, 2.73, 2.73, 2.73]}, "next_atom_beyond_those_A": 3.77, "Voronoi_volume_A3": 13.8, "from_the_nearest_Ru_site_A": 0.0, "Bader_charge_e": 1.45}, "over_the_lowest_form_eV": {"r²SCAN": 0.0}}], "lowest_form_over_the_lowest_state_of_Ti_here_eV": {"r²SCAN": 0.0, "PBEsol": 0.0, "RPBE": 0.0}}, {"defect": "Ti in place of Ru, with one Ru vacancy", "searched": {"PET-MAD": {"starts": 40, "forms": 15, "paths": 51}, "r²SCAN": {"forms": 9, "paths": 2, "further_tops_looked_at": 6}}, "forms": [{"form": "A", "Ti": {"neighbours_A": {"Ru": [2.61, 2.61, 2.65, 2.65, 2.72, 2.72, 2.72, 2.75, 2.75, 2.78, 2.78]}, "next_atom_beyond_those_A": 3.67, "Voronoi_volume_A3": 15.2, "from_the_nearest_Ru_site_A": 0.13, "Bader_charge_e": 1.45}, "emptiest_Ru_site_before_it_was_emptied": {"neighbours_A": {"Ru": [2.64, 2.64, 2.64, 2.64, 2.64, 2.64, 2.7, 2.7, 2.7, 2.7, 2.7, 2.7]}, "next_atom_beyond_those_A": 3.78, "Voronoi_volume_A3": 13.5}, "nearest_atom_to_that_site_now_A": 2.51, "Ti_to_that_A": 2.51, "over_the_lowest_form_eV": {"r²SCAN": 0.0}}, {"form": "B", "Ti": {"neighbours_A": {"Ru": [2.62, 2.62, 2.65, 2.67, 2.67, 2.7, 2.71, 2.71, 2.76, 2.8, 2.87]}, "next_atom_beyond_those_A": 3.66, "Voronoi_volume_A3": 15.2, "from_the_nearest_Ru_site_A": 0.13, "Bader_charge_e": 1.44}, "emptiest_Ru_site_before_it_was_emptied": {"neighbours_A": {"Ru": [2.64, 2.64, 2.64, 2.64, 2.64, 2.64, 2.7, 2.7, 2.7, 2.7, 2.7, 2.7]}, "next_atom_beyond_those_A": 3.78, "Voronoi_volume_A3": 13.5}, "nearest_atom_to_that_site_now_A": 2.58, "Ti_to_that_A": 2.58, "over_the_lowest_form_eV": {"r²SCAN": 0.07}}, {"form": "C", "Ti": {"neighbours_A": {"Ru": [2.66, 2.66, 2.66, 2.66, 2.67, 2.67, 2.72, 2.72, 2.72, 2.72, 2.72, 2.73]}, "next_atom_beyond_those_A": 3.77, "Voronoi_volume_A3": 13.8, "from_the_nearest_Ru_site_A": 0.0, "Bader_charge_e": 1.46}, "emptiest_Ru_site_before_it_was_emptied": {"neighbours_A": {"Ru": [2.64, 2.64, 2.64, 2.64, 2.64, 2.64, 2.7, 2.7, 2.7, 2.7, 2.7, 2.7]}, "next_atom_beyond_those_A": 3.78, "Voronoi_volume_A3": 13.5}, "nearest_atom_to_that_site_now_A": 2.6, "Ti_to_that_A": 6.58, "over_the_lowest_form_eV": {"r²SCAN": 0.07}}, {"form": "D", "Ti": {"neighbours_A": {"Ru": [2.66, 2.66, 2.66, 2.66, 2.66, 2.66, 2.71, 2.71, 2.72, 2.72, 2.74, 2.74]}, "next_atom_beyond_those_A": 3.77, "Voronoi_volume_A3": 13.8, "from_the_nearest_Ru_site_A": 0.01, "Bader_charge_e": 1.45}, "emptiest_Ru_site_before_it_was_emptied": {"neighbours_A": {"Ru": [2.64, 2.64, 2.64, 2.64, 2.64, 2.64, 2.7, 2.7, 2.7, 2.7, 2.7, 2.7]}, "next_atom_beyond_those_A": 3.78, "Voronoi_volume_A3": 13.5}, "nearest_atom_to_that_site_now_A": 2.61, "Ti_to_that_A": 4.69, "over_the_lowest_form_eV": {"r²SCAN": 0.08}}], "lowest_form_over_the_lowest_state_of_Ti_here_eV": {"r²SCAN": 2.77, "PBEsol": 2.97, "RPBE": 2.6}, "main_hops": [{"hop": 1, "between_forms": ["A", "A"], "atoms_that_move_A": [["Ti", 2.38]], "Ti_at_the_top": {"neighbours_A": {"Ru": [2.43, 2.44, 2.44, 2.44]}, "next_atom_beyond_those_A": 2.99, "Voronoi_volume_A3": 17.2, "Bader_charge_e": 1.43}, "top_over_its_two_ends_eV": {"r²SCAN": [0.69, 0.69]}, "top_over_the_lowest_form_eV": {"r²SCAN": 0.69}}, {"hop": 2, "between_forms": ["A", "B"], "atoms_that_move_A": [["Ru", 2.65]], "Ru_at_the_top": {"neighbours_A": {"Ti": [2.38], "Ru": [2.44, 2.48, 2.5]}, "next_atom_beyond_those_A": 2.92, "Voronoi_volume_A3": 17.2, "Bader_charge_e": -0.14}, "top_over_its_two_ends_eV": {"r²SCAN": [2.29, 2.22]}, "top_over_the_lowest_form_eV": {"r²SCAN": 2.29}}], "lowest_route_in_any_direction": {"hops_in_a_repeat": 6, "repeat_A": 4.26, "highest_hop": 2, "migration_barrier_eV": {"r²SCAN": 2.29, "PBEsol": 2.35, "RPBE": 2.13}}}, {"defect": "Ti as an interstitial, or on a site beside an interstitial Ru atom", "not_calculated": "The learned potential put this defect's forms, and any routes that it found, over 1 eV above another's."}], "at_the_boundary": [{"defect": "Ti on a site", "searched": {"PET-MAD": {"starts": 22, "forms": 6}, "r²SCAN": {"forms": 2}}, "forms": [{"form": "A", "Ti": {"height_A": 0.0, "neighbours_A": {"Ru": [2.62, 2.62, 2.63, 2.72, 2.72, 2.76, 2.76, 2.76, 2.76, 2.9, 2.9, 2.9, 2.9]}, "next_atom_beyond_those_A": 3.75, "Voronoi_volume_A3": 14.4, "from_the_nearest_Ru_site_A": 0.02, "Bader_charge_e": 1.46}, "over_the_lowest_form_eV": {"r²SCAN": 0.0}}], "lowest_form_over_the_lowest_state_of_Ti_here_eV": {"r²SCAN": 0.0, "PBEsol": 0.0, "RPBE": 0.0}}, {"defect": "Ti in place of Ru, with one Ru vacancy", "searched": {"PET-MAD": {"starts": 134, "forms": 108, "paths": 338}, "r²SCAN": {"forms": 13, "paths": 9, "further_tops_looked_at": 9}}, "forms": [{"form": "A", "Ti": {"height_A": 2.03, "neighbours_A": {"Ru": [2.64, 2.64, 2.67, 2.71, 2.71, 2.75, 2.75, 2.81, 2.81, 2.84, 2.84]}, "next_atom_beyond_those_A": 3.49, "Voronoi_volume_A3": 15.8, "from_the_nearest_Ru_site_A": 0.26, "Bader_charge_e": 1.47}, "emptiest_Ru_site_before_it_was_emptied": {"height_A": 0.0, "neighbours_A": {"Ru": [2.53, 2.53, 2.61, 2.61, 2.61, 2.61, 2.62, 2.62, 2.62, 2.7, 2.7]}, "next_atom_beyond_those_A": 3.7, "Voronoi_volume_A3": 13.0}, "nearest_atom_to_that_site_now_A": 2.26, "Ti_to_that_A": 2.26, "over_the_lowest_form_eV": {"r²SCAN": 0.0}}, {"form": "B", "Ti": {"height_A": 0.0, "neighbours_A": {"Ru": [2.51, 2.51, 2.6, 2.6, 2.6, 2.66, 2.66, 2.68, 2.69, 2.72, 2.79]}, "next_atom_beyond_those_A": 3.65, "Voronoi_volume_A3": 13.3, "from_the_nearest_Ru_site_A": 0.06, "Bader_charge_e": 1.43}, "emptiest_Ru_site_before_it_was_emptied": {"height_A": 0.0, "neighbours_A": {"Ru": [2.53, 2.53, 2.61, 2.61, 2.61, 2.61, 2.62, 2.62, 2.62, 2.7, 2.7]}, "next_atom_beyond_those_A": 3.7, "Voronoi_volume_A3": 13.0}, "nearest_atom_to_that_site_now_A": 2.41, "Ti_to_that_A": 5.05, "over_the_lowest_form_eV": {"r²SCAN": 0.07}}, {"form": "C", "Ti": {"height_A": 0.0, "neighbours_A": {"Ru": [2.57, 2.62, 2.7, 2.76, 2.77, 2.77, 2.78, 2.78, 2.8, 2.8, 2.87, 2.87]}, "next_atom_beyond_those_A": 3.79, "Voronoi_volume_A3": 15.2, "from_the_nearest_Ru_site_A": 0.1, "Bader_charge_e": 1.45}, "emptiest_Ru_site_before_it_was_emptied": {"height_A": 0.0, "neighbours_A": {"Ru": [2.53, 2.53, 2.61, 2.61, 2.61, 2.61, 2.62, 2.62, 2.62, 2.7, 2.7]}, "next_atom_beyond_those_A": 3.7, "Voronoi_volume_A3": 13.0}, "nearest_atom_to_that_site_now_A": 2.45, "Ti_to_that_A": 2.52, "over_the_lowest_form_eV": {"r²SCAN": 0.08}}, {"form": "D", "Ti": {"height_A": 2.22, "neighbours_A": {"Ru": [2.48, 2.61, 2.63, 2.66, 2.72, 2.73, 2.74, 2.74, 2.74, 2.76, 2.88, 2.88]}, "next_atom_beyond_those_A": 3.66, "Voronoi_volume_A3": 14.0, "from_the_nearest_Ru_site_A": 0.07, "Bader_charge_e": 1.45}, "emptiest_Ru_site_before_it_was_emptied": {"height_A": 0.0, "neighbours_A": {"Ru": [2.53, 2.53, 2.61, 2.61, 2.61, 2.61, 2.62, 2.62, 2.62, 2.7, 2.7]}, "next_atom_beyond_those_A": 3.7, "Voronoi_volume_A3": 13.0}, "nearest_atom_to_that_site_now_A": 2.39, "Ti_to_that_A": 3.66, "over_the_lowest_form_eV": {"r²SCAN": 0.2}}, {"form": "E", "Ti": {"height_A": 2.25, "neighbours_A": {"Ru": [2.48, 2.6, 2.6, 2.66, 2.69, 2.71, 2.81, 2.84, 2.87, 2.9, 2.96]}, "next_atom_beyond_those_A": 3.46, "Voronoi_volume_A3": 15.6, "from_the_nearest_Ru_site_A": 0.16, "Bader_charge_e": 1.45}, "emptiest_Ru_site_before_it_was_emptied": {"height_A": 2.28, "neighbours_A": {"Ru": [2.53, 2.61, 2.63, 2.63, 2.68, 2.68, 2.68, 2.68, 2.7, 2.7, 2.89, 2.89]}, "next_atom_beyond_those_A": 3.7, "Voronoi_volume_A3": 13.7}, "nearest_atom_to_that_site_now_A": 2.38, "Ti_to_that_A": 2.55, "over_the_lowest_form_eV": {"r²SCAN": 0.47}}, {"form": "F", "Ti": {"height_A": 0.0, "neighbours_A": {"Ru": [2.49, 2.49, 2.56, 2.58, 2.67, 2.67, 2.76, 2.77, 2.8, 2.83]}, "next_atom_beyond_those_A": 3.55, "Voronoi_volume_A3": 15.3, "from_the_nearest_Ru_site_A": 0.19, "Bader_charge_e": 1.41}, "emptiest_Ru_site_before_it_was_emptied": {"height_A": 0.0, "neighbours_A": {"Ru": [2.62, 2.62, 2.62, 2.7, 2.7, 2.72, 2.72, 2.72, 2.72, 2.89, 2.89, 2.89, 2.89]}, "next_atom_beyond_those_A": 3.77, "Voronoi_volume_A3": 14.1}, "nearest_atom_to_that_site_now_A": 2.42, "Ti_to_that_A": 2.42, "over_the_lowest_form_eV": {"r²SCAN": 0.98}}, {"form": "G", "Ti": {"height_A": 0.0, "neighbours_A": {"Ru": [2.57, 2.58, 2.58, 2.58, 2.59, 2.59, 2.7, 2.7, 2.8, 2.8]}, "next_atom_beyond_those_A": 3.62, "Voronoi_volume_A3": 15.2, "from_the_nearest_Ru_site_A": 0.21, "Bader_charge_e": 1.42}, "emptiest_Ru_site_before_it_was_emptied": {"height_A": 0.0, "neighbours_A": {"Ru": [2.62, 2.62, 2.62, 2.7, 2.7, 2.72, 2.72, 2.72, 2.72, 2.89, 2.89, 2.89, 2.89]}, "next_atom_beyond_those_A": 3.77, "Voronoi_volume_A3": 14.1}, "nearest_atom_to_that_site_now_A": 2.42, "Ti_to_that_A": 2.42, "over_the_lowest_form_eV": {"r²SCAN": 1.09}}], "lowest_form_over_the_lowest_state_of_Ti_here_eV": {"r²SCAN": 1.93, "PBEsol": 2.11, "RPBE": 1.84}, "main_hops": [{"hop": 1, "between_forms": ["C", "F"], "atoms_that_move_A": [["Ti", 2.33]], "Ti_at_the_top": {"height_A": 0.0, "neighbours_A": {"Ru": [2.4, 2.44, 2.44, 2.44]}, "next_atom_beyond_those_A": 2.91, "Voronoi_volume_A3": 17.2, "Bader_charge_e": 1.42}, "top_over_its_two_ends_eV": {"r²SCAN": [1.18, 0.27]}, "top_over_the_lowest_form_eV": {"r²SCAN": 1.25}}, {"hop": 2, "between_forms": ["E", "E"], "atoms_that_move_A": [["Ti", 2.39]], "Ti_at_the_top": {"height_A": 2.12, "neighbours_A": {"Ru": [2.43, 2.54, 2.55, 2.55, 2.7, 2.7, 2.8, 2.8]}, "next_atom_beyond_those_A": 3.49, "Voronoi_volume_A3": 17.0, "Bader_charge_e": 1.44}, "top_over_its_two_ends_eV": {"r²SCAN": [0.8, 0.8]}, "top_over_the_lowest_form_eV": {"r²SCAN": 1.26}}, {"hop": 3, "between_forms": ["D", "E"], "atoms_that_move_A": [["Ru", 2.24]], "Ru_at_the_top": {"height_A": 1.03, "neighbours_A": {"Ru": [2.51, 2.51, 2.55, 2.57, 2.82, 2.9, 2.92, 2.95], "Ti": [2.94]}, "next_atom_beyond_those_A": 3.21, "Voronoi_volume_A3": 16.9, "Bader_charge_e": -0.04, "moment_muB": 0.52}, "top_over_its_two_ends_eV": {"r²SCAN": [1.61, 1.34]}, "top_over_the_lowest_form_eV": {"r²SCAN": 1.81}}, {"hop": 4, "between_forms": ["one that isn't listed", "F"], "atoms_that_move_A": [["Ru", 2.64]], "Ru_at_the_top": {"height_A": 0.0, "neighbours_A": {"Ti": [2.34], "Ru": [2.48, 2.48, 2.58, 2.85, 2.85, 2.92, 2.92]}, "next_atom_beyond_those_A": 3.41, "Voronoi_volume_A3": 17.2, "Bader_charge_e": -0.12}, "top_over_the_lowest_form_eV": {"r²SCAN": 2.39}}, {"hop": 5, "between_forms": ["one that isn't listed", "one that isn't listed"], "atoms_that_move_A": [["Ru", 2.55]], "Ru_at_the_top": {"height_A": 0.8, "neighbours_A": {"Ti": [2.39], "Ru": [2.39, 2.49, 2.51, 2.77, 2.88, 2.95, 2.96]}, "next_atom_beyond_those_A": 3.41, "Voronoi_volume_A3": 16.7, "Bader_charge_e": -0.13}, "top_over_the_lowest_form_eV": {"r²SCAN": 2.45}}, {"hop": 6, "between_forms": ["G", "B"], "atoms_that_move_A": [["Ru", 2.47]], "Ru_at_the_top": {"height_A": 0.0, "neighbours_A": {"Ru": [2.37, 2.45, 2.45, 2.53, 2.84, 2.84, 3.0, 3.0]}, "next_atom_beyond_those_A": 3.43, "Voronoi_volume_A3": 17.2, "Bader_charge_e": 0.07}, "top_over_its_two_ends_eV": {"r²SCAN": [1.4, 2.43]}, "top_over_the_lowest_form_eV": {"r²SCAN": 2.5}}], "lowest_route_along_[1-210]": {"hops_in_a_repeat": 5, "repeat_A": {"[1-210]": 2.7, "[10-1-2]": 0.0}, "highest_hop": 3, "migration_barrier_eV": {"r²SCAN": 1.81, "PBEsol": 1.85, "RPBE": 1.66}}, "lowest_route_along_[10-1-2]": {"hops_in_a_repeat": 10, "repeat_A": {"[1-210]": 1.35, "[10-1-2]": 4.86}, "highest_hop": 6, "migration_barrier_eV": {"r²SCAN": 2.5, "PBEsol": 2.58, "RPBE": 2.31}}}, {"defect": "Ti as an interstitial, or on a site beside an interstitial Ru atom", "not_calculated": "The learned potential put this defect's forms, and any routes that it found, over 1 eV above another's."}], "result": {"in the perfect crystal": {"carried_in_r²SCAN_by": "Ti in place of Ru, with one Ru vacancy", "activation_energy_eV": {"r²SCAN": 5.06, "PBEsol": 5.33, "RPBE": 4.73}}, "along [1-210]": {"carried_in_r²SCAN_by": "Ti in place of Ru, with one Ru vacancy", "activation_energy_eV": {"r²SCAN": 3.74, "PBEsol": 3.96, "RPBE": 3.5}}, "along [10-1-2]": {"carried_in_r²SCAN_by": "Ti in place of Ru, with one Ru vacancy", "activation_energy_eV": {"r²SCAN": 4.43, "PBEsol": 4.69, "RPBE": 4.15}}, "segregation_energy_eV_negative_if_bound": {"r²SCAN": -0.25, "PBEsol": -0.27, "RPBE": -0.25}, "easiest_top_over_the_lowest_state_in_the_perfect_crystal_eV": {"r²SCAN": 3.49, "PBEsol": 3.68, "RPBE": 3.25}, "easiest_direction_less_the_perfect_crystal_eV": {"r²SCAN": -1.32, "PBEsol": -1.37, "RPBE": -1.23}, "agreement": "The methods agree on the sign. In r²SCAN, PBEsol and RPBE the activation energy is lower along the boundary. They span 0.14 eV, or 10% of the largest.", "with_the_segregation_energy_counted": {"about": "That difference plus the segregation energy is the change in the activation energy of the flux of Ti, while it's dilute and in equilibrium with the perfect crystal. A strongly bound one soon fills its sites, and then gains less.", "easiest_direction_less_the_perfect_crystal_eV": {"r²SCAN": -1.57, "PBEsol": -1.64, "RPBE": -1.48}, "agreement": "The methods agree on the sign. In r²SCAN, PBEsol and RPBE that flux has a lower activation energy along the boundary. They span 0.16 eV, or 10% of the largest."}, "log10_rates": {"about": "The common logarithm of (kT/h) exp(−E/kT), per second, with that activation energy as E. The prefactor is assumed, and entropies and correlation are left out, so it may be off by a few powers of ten.", "at_100_C": {"easiest direction": {"r²SCAN": -37.6, "PBEsol": -40.6, "RPBE": -34.4, "spread": 6.2}, "perfect crystal": {"r²SCAN": -55.4, "PBEsol": -59.1, "RPBE": -51.0, "spread": 8.1}}, "at_400_C": {"easiest direction": {"r²SCAN": -14.9, "PBEsol": -16.5, "RPBE": -13.1, "spread": 3.4}, "perfect crystal": {"r²SCAN": -24.7, "PBEsol": -26.8, "RPBE": -22.3, "spread": 4.5}}}}, "structures": {"of": "Ti in place of Ru, with one Ru vacancy, at the boundary, relaxed in r²SCAN", "cell_A": [[6.7603, -4.8633, 0.0], [6.7603, 4.8633, 0.0], [0.0, 0.0, 28.8611]], "boundary_at_z_A": 14.43, "symbols": "Ru Ru Ru Ru Ru Ru Ru Ru Ru Ru Ru Ru Ru Ru Ru Ru Ru Ru Ru Ru Ru Ru Ru Ru Ru Ru Ru Ru Ru Ru Ru Ru Ru Ru Ru Ru Ru Ru Ru Ru Ru Ru Ru Ru Ru Ru Ru Ru Ru Ru Ru Ru Ru Ru Ru Ru Ru Ru Ru Ru Ru Ru Ru Ru Ru Ru Ru Ru Ru Ru Ru Ru Ru Ru Ru Ru Ru Ru Ru Ru Ru Ru Ru Ru Ru Ru Ru Ru Ru Ru Ru Ru Ru Ru Ru Ru Ru Ru Ru Ru Ru Ru Ru Ru Ru Ru Ru Ru Ru Ru Ru Ru Ru Ru Ru Ru Ru Ru Ru Ru Ru Ru Ru Ru Ru Ru Ru Ru Ru Ru Ru Ru Ru Ru Ru Ru Ru Ru Ti", "lowest_form_A": [[2.03, 2.2, 0.0], [0.68, 4.43, 0.0], [0.68, 0.77, 1.88], [0.68, 0.77, 26.98], [4.73, 2.2, 0.0], [3.38, 4.43, 0.0], [3.38, 0.77, 1.88], [3.38, 0.77, 26.98], [7.44, 2.2, 0.0], [6.08, 4.43, 0.0], [6.08, 0.77, 1.88], [6.08, 0.77, 26.98], [10.14, 2.2, 0.0], [8.79, 4.43, 0.0], [8.79, 0.77, 1.88], [8.79, 0.77, 26.98], [12.84, 2.2, 0.0], [11.49, 4.43, 0.0], [11.49, 0.77, 1.88], [11.49, 0.77, 26.98], [0.67, 3.34, 2.28], [2.03, 1.85, 3.98], [-0.68, 4.47, 4.3], [0.68, 2.98, 6.03], [2.03, 0.74, 6.37], [-0.68, 4.11, 8.08], [0.67, 1.86, 8.44], [2.02, 0.37, 10.14], [-0.67, 2.98, 10.48], [0.67, 4.1, 12.55], [-0.64, 2.67, 14.48], [0.67, 4.09, 16.29], [0.67, 1.51, 16.6], [-0.67, 2.99, 18.38], [2.02, 0.38, 18.72], [0.67, 1.86, 20.43], [-0.68, 4.11, 20.78], [2.03, 0.75, 22.49], [0.68, 2.99, 22.83], [-0.68, 4.47, 24.56], [2.03, 1.86, 24.88], [0.68, 3.35, 26.58], [3.38, 3.34, 2.28], [4.73, 1.85, 3.98], [2.03, 4.47, 4.3], [3.38, 2.98, 6.03], [4.73, 0.74, 6.38], [2.03, 4.11, 8.07], [3.38, 1.86, 8.43], [4.72, 0.38, 10.15], [2.02, 2.98, 10.48], [3.38, 1.5, 12.18], [3.37, 4.08, 12.55], [1.99, 2.67, 14.48], [3.33, 0.42, 14.42], [3.38, 4.11, 16.32], [3.37, 1.5, 16.69], [2.02, 2.99, 18.38], [4.73, 0.38, 18.71], [3.38, 1.87, 20.43], [2.03, 4.11, 20.78], [4.73, 0.74, 22.48], [3.38, 2.99, 22.83], [2.03, 4.47, 24.56], [4.73, 1.86, 24.88], [3.38, 3.34, 26.58], [6.08, 3.34, 2.28], [7.44, 1.85, 3.98], [4.73, 4.47, 4.3], [6.08, 2.98, 6.02], [7.43, 0.73, 6.38], [4.73, 4.11, 8.09], [6.08, 1.86, 8.42], [7.43, 0.35, 10.15], [4.75, 2.99, 10.49], [6.09, 1.48, 12.15], [6.08, 4.04, 12.56], [4.72, 2.67, 14.44], [6.05, 0.43, 14.44], [6.09, 4.1, 16.31], [6.08, 1.52, 16.7], [4.75, 3.02, 18.37], [7.43, 0.38, 18.72], [6.08, 1.87, 20.44], [4.73, 4.12, 20.77], [7.43, 0.74, 22.48], [6.08, 2.99, 22.84], [4.73, 4.47, 24.56], [7.44, 1.86, 24.88], [6.08, 3.34, 26.58], [8.79, 3.34, 2.28], [10.14, 1.85, 3.98], [7.44, 4.47, 4.3], [8.79, 2.98, 6.02], [10.14, 0.74, 6.37], [7.44, 4.1, 8.08], [8.79, 1.86, 8.42], [10.14, 0.38, 10.15], [7.43, 3.0, 10.47], [8.78, 1.48, 12.15], [8.79, 4.04, 12.56], [7.43, 2.67, 14.42], [8.81, 0.43, 14.44], [8.77, 4.1, 16.31], [8.78, 1.51, 16.7], [7.43, 3.0, 18.4], [10.13, 0.38, 18.71], [8.78, 1.87, 20.44], [7.43, 4.12, 20.79], [10.14, 0.74, 22.49], [8.79, 2.99, 22.84], [7.44, 4.48, 24.56], [10.14, 1.86, 24.88], [8.79, 3.34, 26.58], [11.49, 3.34, 2.28], [12.84, 1.85, 3.98], [10.14, 4.47, 4.3], [11.49, 2.98, 6.03], [12.84, 0.74, 6.37], [10.14, 4.11, 8.09], [11.49, 1.86, 8.43], [12.85, 0.37, 10.14], [10.12, 2.99, 10.49], [11.49, 1.5, 12.18], [11.5, 4.08, 12.55], [10.14, 2.66, 14.44], [11.54, 0.42, 14.42], [11.48, 4.11, 16.32], [11.5, 1.5, 16.69], [10.12, 3.02, 18.37], [12.85, 0.38, 18.72], [11.49, 1.87, 20.43], [10.14, 4.12, 20.77], [12.84, 0.75, 22.49], [11.49, 2.99, 22.83], [10.14, 4.47, 24.56], [12.84, 1.86, 24.88], [11.49, 3.34, 26.58], [0.67, 1.44, 12.4]], "top_of_the_easiest_route_A": [[2.03, 2.2, 0.0], [0.68, 4.43, 0.0], [0.68, 0.77, 1.88], [0.68, 0.77, 26.98], [4.73, 2.2, 0.0], [3.38, 4.43, 0.0], [3.38, 0.77, 1.88], [3.38, 0.77, 26.98], [7.44, 2.2, 0.0], [6.08, 4.43, 0.0], [6.08, 0.77, 1.88], [6.08, 0.77, 26.98], [10.14, 2.2, 0.0], [8.79, 4.43, 0.0], [8.79, 0.77, 1.88], [8.79, 0.77, 26.98], [12.84, 2.2, 0.0], [11.49, 4.43, 0.0], [11.49, 0.77, 1.88], [11.49, 0.77, 26.98], [0.67, 3.34, 2.28], [2.02, 1.84, 3.98], [-0.68, 4.46, 4.3], [0.67, 2.96, 6.03], [2.02, 0.73, 6.36], [-0.7, 4.1, 8.09], [0.67, 1.84, 8.43], [2.03, 0.34, 10.13], [-0.69, 2.96, 10.47], [0.66, 4.1, 12.56], [-0.67, 2.69, 14.49], [0.76, 0.44, 14.39], [0.66, 4.16, 16.34], [0.69, 1.54, 16.69], [-0.69, 3.05, 18.38], [2.04, 0.41, 18.72], [0.68, 1.89, 20.44], [-0.68, 4.14, 20.78], [2.03, 0.76, 22.49], [0.68, 3.0, 22.84], [-0.68, 4.48, 24.56], [2.03, 1.86, 24.88], [0.68, 3.35, 26.58], [3.38, 3.34, 2.28], [4.73, 1.85, 3.98], [2.03, 4.46, 4.3], [3.38, 2.96, 6.03], [4.73, 0.73, 6.36], [2.02, 4.09, 8.06], [3.37, 1.84, 8.42], [4.72, 0.35, 10.13], [2.05, 2.98, 10.43], [3.43, 1.0, 13.4], [3.35, 3.83, 12.59], [2.0, 2.78, 14.58], [3.39, 4.15, 16.34], [3.38, 1.52, 16.57], [2.04, 3.01, 18.38], [4.72, 0.41, 18.72], [3.38, 1.89, 20.43], [2.03, 4.13, 20.78], [4.74, 0.76, 22.49], [3.38, 3.0, 22.84], [2.03, 4.48, 24.56], [4.73, 1.86, 24.88], [3.38, 3.35, 26.58], [6.08, 3.34, 2.28], [7.44, 1.84, 3.98], [4.73, 4.46, 4.3], [6.08, 2.97, 6.02], [7.43, 0.72, 6.38], [4.73, 4.09, 8.09], [6.08, 1.84, 8.42], [7.43, 0.34, 10.15], [4.7, 2.96, 10.48], [6.02, 1.46, 12.15], [6.07, 4.04, 12.56], [4.76, 2.79, 14.56], [6.0, 0.43, 14.41], [6.11, 4.16, 16.34], [6.08, 1.54, 16.7], [4.72, 3.01, 18.37], [7.44, 0.41, 18.73], [6.08, 1.89, 20.44], [4.74, 4.13, 20.78], [7.44, 0.76, 22.49], [6.08, 3.0, 22.84], [4.73, 4.48, 24.56], [7.44, 1.86, 24.88], [6.08, 3.35, 26.58], [8.79, 3.34, 2.28], [10.14, 1.84, 3.98], [7.43, 4.46, 4.3], [8.78, 2.97, 6.02], [10.14, 0.72, 6.38], [7.45, 4.08, 8.1], [8.79, 1.84, 8.42], [10.14, 0.34, 10.16], [7.44, 2.96, 10.48], [8.79, 1.44, 12.13], [8.76, 3.94, 12.54], [7.43, 2.69, 14.44], [8.79, 0.46, 14.42], [8.8, 4.13, 16.32], [8.79, 1.54, 16.71], [7.45, 3.05, 18.38], [10.14, 0.41, 18.73], [8.79, 1.9, 20.45], [7.44, 4.14, 20.78], [10.14, 0.76, 22.49], [8.79, 3.0, 22.84], [7.44, 4.48, 24.56], [10.14, 1.87, 24.88], [8.79, 3.35, 26.58], [11.49, 3.34, 2.28], [12.84, 1.84, 3.98], [10.14, 4.46, 4.3], [11.49, 2.97, 6.02], [12.84, 0.73, 6.37], [10.14, 4.08, 8.07], [11.49, 1.84, 8.42], [12.84, 0.33, 10.13], [10.14, 2.97, 10.46], [11.47, 1.43, 12.14], [11.54, 3.94, 12.54], [10.15, 2.71, 14.42], [11.51, 0.45, 14.41], [11.48, 4.13, 16.32], [11.49, 1.54, 16.7], [10.14, 3.03, 18.4], [12.84, 0.42, 18.73], [11.49, 1.9, 20.45], [10.14, 4.14, 20.79], [12.84, 0.76, 22.49], [11.49, 3.0, 22.84], [10.14, 4.49, 24.56], [12.84, 1.86, 24.88], [11.49, 3.35, 26.58], [0.8, 1.54, 12.18]]}, "run_times": ["search for forms and paths on the learned potential PET-MAD, 18 runs (95 to 140 atoms): 2 to 3,744 s each on 8 vCPUs (AMD EPYC, Intel Xeon).", "search for forms and paths on the learned potential PET-MAD, 2 runs (139 to 141 atoms): 560 to 1,866 s each on 16 vCPUs (Intel Xeon).", "r²SCAN relaxations of forms, paths and saddles in the DFT code, in which at least one calculation stopped for want of memory, 5 runs: 388 to 1,907 s each on 8 vCPUs (AMD EPYC).", "r²SCAN relaxations of forms, paths and saddles in the DFT code, 5 runs (139 to 140 atoms): 240 to 1,470 s each on 16 vCPUs (AMD EPYC).", "r²SCAN single point, with a search for lower electronic states, in the DFT code, 2 runs (140 atoms): 725 to 817 s each on 16 vCPUs (AMD EPYC).", "PBEsol stresses of the perfect crystal, for its lattice, in the DFT code (2 atoms): 13 s on 16 vCPUs (AMD EPYC).", "PBEsol single point, with a search for lower electronic states, in the DFT code, 5 runs (139 to 140 atoms): 23 to 28 s each on one H200.", "RPBE stresses of the perfect crystal, for its lattice, in the DFT code (2 atoms): 13 s on 16 vCPUs (AMD EPYC).", "RPBE single point, with a search for lower electronic states, in the DFT code, 4 runs (139 to 140 atoms): 23 to 34 s each on one H200.", "r²SCAN relaxations of forms, paths and saddles in the DFT code, 31 runs (95 to 139 atoms): 154 to 1,202 s each on 8 vCPUs (AMD EPYC).", "r²SCAN single point, with a search for lower electronic states, in the DFT code, 2 runs (139 atoms): 50 to 51 s each on one H100.", "r²SCAN single point, with a search for lower electronic states, in the DFT code, 11 runs (139 atoms): 47 to 69 s each on one H200.", "RPBE single point, with a search for lower electronic states, in the DFT code (139 atoms): 26 s on one H100.", "PBEsol single point, with a search for lower electronic states, in the DFT code (140 atoms): 348 s on 16 vCPUs (AMD EPYC).", "RPBE single point, with a search for lower electronic states, in the DFT code (140 atoms): 343 s on 16 vCPUs (AMD EPYC).", "r²SCAN single point, with a search for lower electronic states, in the DFT code, 8 runs (95 to 96 atoms): 522 to 679 s each on 8 vCPUs (AMD EPYC).", "PBEsol single point, with a search for lower electronic states, in the DFT code, 4 runs (95 to 96 atoms): 238 to 292 s each on 8 vCPUs (AMD EPYC).", "RPBE single point, with a search for lower electronic states, in the DFT code, 4 runs (95 to 96 atoms): 251 to 328 s each on 8 vCPUs (AMD EPYC)."]}